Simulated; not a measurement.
{"series": "Pairs of a vacancy of Si with a defect between the sites in silicon, at the charge +1", "what_changes": "the partner", "about": "These values are gathered from the members' own records, and the series may have further members that aren't given here. A pair of members is compared in the methods that have both. The methods disagree on it if two put it in opposite orders, each by more than any stated margin, and it's otherwise too close to tell if one is within that margin. Signs are counted likewise. A percentage is null where the mean size is within the margin. Agreement between methods doesn't show that they're right.", "quantities": [{"quantity": "the relaxation volume with the Fermi level tied to the conduction band's edge, in Å³", "methods_and_checks": ["Plane-wave PAW DFT, from supercells' stresses, with each method on its own lattice. Against measurements, and as a share of their mean size, HSE06 missed the volumes of 12 dopants in Si, Ge, GaAs and diamond by 20% on average, the pressure shifts of 16 levels in Si, Ge, GaAs and InP by 19%, and the traceless dipoles of 6 defects in Si and diamond by 26%, with every clear sign right. Most of those levels' shifts are largely the band's own. No other host was checked, and so no oxide or nitride."], "members": [{"member": "an interstitial Cl", "HSE06": 8.0, "DD-r²SCAN": 8.2, "r²SCAN": 7.8}, {"member": "an interstitial F", "HSE06": -3.4, "DD-r²SCAN": -1.0, "r²SCAN": -0.8}, {"member": "an interstitial H", "HSE06": -6.3, "DD-r²SCAN": -5.8, "r²SCAN": -6.0}, {"member": "an interstitial Li", "HSE06": 2.4, "DD-r²SCAN": 3.6, "r²SCAN": 3.0}, {"member": "an interstitial O", "HSE06": -7.4, "DD-r²SCAN": -7.5, "r²SCAN": -7.7}], "agreement": {"margin": 0.7, "all methods": {"on_each_member's_sign": {"agree": 5, "disagree": 0}, "on_each_pair's_order": {"agree": 10, "disagree": 0}}, "DD-r²SCAN against HSE06": {"on_each_member's_sign": {"agree": 5, "disagree": 0}, "on_each_pair's_order": {"agree": 10, "disagree": 0}, "mean_difference": 0.84, "mean_absolute_difference_as_percent_of_the_mean_size": 16.0, "mean_absolute_difference_in_changes_between_members_as_percent_of_their_mean_size": 15.2}, "r²SCAN against HSE06": {"on_each_member's_sign": {"agree": 5, "disagree": 0}, "on_each_pair's_order": {"agree": 10, "disagree": 0}, "mean_difference": 0.6, "mean_absolute_difference_as_percent_of_the_mean_size": 14.5, "mean_absolute_difference_in_changes_between_members_as_percent_of_their_mean_size": 16.7}}}]}